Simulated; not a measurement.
{"film": "amorphous In–Zn oxide (In:Zn = 1:5)", "defect": "one F in place of an O", "series": "F atoms in place of O in amorphous In–Zn oxide (In:Zn = 1:5), from site to site", "method": "Plane-wave PAW DFT in our DFT code, at the one k-point (¼, ¼, ¼) and at the film's own fixed lattice. r²SCAN found the structures, with the middle of a smooth cutoff at 330 eV in the searches and then at 540 eV. HSE06, DD-PBE0 and HISS are single points at those structures, at 510 eV. DD-PBE0 has 1/ε∞ = 0.253 of exact exchange, by the film's calculated ε∞, and HISS is a double range-separated hybrid. An even number of electrons was relaxed without spin, and then tested for a lower magnetic state in r²SCAN, but not in the hybrids. \"HSE06, relaxed\" is no single point, but has each structure converged again in HSE06. At each charge DFT relaxed starting structures about the site. Where a first round of those gave a form of the wanted sort, with an even number of electrons, a learned potential proposed more. The lowest form of that sort was taken, which needn't be the lowest in the cell. Where hops were searched, it then settled, step by step, into any lower minimum that it reaches with its charge kept, either over less than 0.2 eV or, if that minimum is no hop away, by a way no higher than its lowest hop. The film wasn't annealed about it. At +1 it's the ion F⁻ at the chosen O's site, or within 2.5 Å of it. At −1, r²SCAN searched for a form that traps two further electrons on metals, of which one lies within 4.2 Å of that site or of the ion. Where there is none, or the level (+1/−1) lies over the conduction edge, it's a shallow donor as far as this search shows, and any such trap is at most metastable. Its starts had the ion at or beside its site, so that form and level are for an ion that has had no time to diffuse away. Parting into a neutral vacancy and a distant ion is often lower, and is estimated apart, where both were calculated. That adds the vacancy's formation energy to that of the added ion that is its cell's lowest in r²SCAN, with no interaction or barrier. Charge 0 wasn't searched, since all three traps of one electron that we tested gave it to the band in a larger cell. A hop moves the defect by over 1.5 Å, or changes which anions are bonded to each other. It keeps its charge all the way, and in r²SCAN has a barrier back of at least 0.15 eV. Ways on which the charge leaves for a band weren't aimed at, and don't count. A move of under 2.5 Å counts only if the ion both loses a metal and gains one. Changing places with an O was hardly searched. A hop may only cross the void that it's in, and leaving that can take several times as much, so the lowest doesn't show how mobile it is. Its hops were aimed at places between the film's atoms. Most leave its own site vacant, though an O may move in. Those by way of a second vacancy, which may be far lower, weren't searched. A hop's barrier is r²SCAN's highest saddle over the start, with no zero-point energy or correction for images. Where it has several, those within 0.1 eV of that one were tested too, and some lower ones, as where its prefactor is large. Its rate adds the waiting time over any of them that lengthens the wait by a quarter or more in some method. An untested one may still be the slowest. A rate is along that one way, and counts no time in any minimum but the start. A hop's end may fall further. A single hop may be undone, so these aren't the activation energies of diffusion. Climbing-image nudged elastic bands (NEBs) ran towards the likeliest neighbouring minima. A saddle was sought at each hump, and any that converged was relaxed down both sides, until saddles, or NEBs with no hump, joined the two ends, or a few rounds had run. The lowest hops found are given, with each sort of end in turn. Rates are from harmonic transition-state theory with quantum modes and no thermal expansion, times Skodje and Truhlar's tunnelling factor for a parabolic barrier. A prefactor is one saddle's rate divided by exp(−barrier/kT), so it includes the zero-point energy, which the barrier leaves out. Every method's rate has r²SCAN's prefactor, in which any other mode within 15 cm⁻¹ of zero counts as 15. The modes are the whole cell's, at the lower cutoff. Structures and charges are r²SCAN's. A way that was still unjoined after a few rounds of NEBs was dropped, unless those put it under every joined hop, in which case more were run. In, Ga and Zn count as bonded to O, F or N within 2.65, 2.35 and 2.5 Å, and to Cl within 0.35 more. Two anions are bonded within 2.1 Å, or 2.3 with Cl. A metal's count of O leaves out an added O₂. Its bond to O is broken or made if it passes that length by 0.15 Å on both sides.", "film's_making": "The film is modelled by 6 cubic, periodic and stoichiometric cells of 150 atoms, with no surface and no hydrogen of their own. A learned potential cooled each from a melt, at 30 K/ps from 1,900 to 700 K, at no pressure. Most compositions were cooled more slowly, but those like this one then tend to crystallise. 2 more of this film's cells were dropped for beginning to crystallise. r²SCAN relaxed the cells to zero pressure, though a cube keeps a shear stress of about 1 GPa, and aged them: it put a vacancy (neutral, and +2) or a proton at each O, or a hydride beside each metal atom, relaxed, undid that and relaxed again, and kept any form that was over 0.04 eV lower with no O–O or metal–metal bond. A wider search can still find lower ones. A sputtered or ALD film isn't made so, and its structure may differ.", "known_errors": "At 14 sites of seven such defects in two compositions, r²SCAN's search was repeated with about twice the starts and paths. Two, of F and Cl in an O's place, found lower starts and hadn't ended. Of the others' 14 lowest barriers, eight stayed within 0.05 eV, and six fell, by 3 to 23%, so a lower hop is often missed. Converged again in cells four times as large, in r²SCAN at the lower cutoff, 13 barriers moved by 0.06 eV (root mean square; 4% of their mean), and one of them by about 20%. Another, which moves 26 atoms, didn't converge there. At the same structures, 94 r²SCAN barriers, none of them O₂'s, differed in VASP by 0.05 eV (root mean square; 4% of their mean), and the oxide ion's by 9%. Against the RPA at the same structures, 131 barriers of F, Cl, N₂ and the oxide ion differed by 8% in r²SCAN, 4% in HSE06, 5% in DD-PBE0 and 14% in HISS (root mean squares, over their mean of 1.3 eV). These defects' prefactors weren't tested, and nor was the harmonic approximation.", "lab_check": "We know of no measured barrier or rate that is surely this defect's, so these values are unchecked.", "cell": {"atoms": "In12 Zn60 O78", "side_Å": 12.29, "film's_density_g/cm³": 5.92}, "site": "cell 4, site 113 (Zn4), an O that was chosen at random, apart from its cell's others", "charges": [{"charge": "+1", "start": {"it_is": "a fluoride ion", "its_anions": [{"atom": "F", "its_metals_(and_how_many_O_each_has)": "Zn at 2.05 Å (3 O), Zn at 2.07 Å (3 O), Zn at 2.16 Å (3 O)", "Bader_charge_e": -0.81}]}, "search": "18 relaxations at neighbouring places, 13 NEBs and 11 saddles, some of which may be the same", "hops": [{"hop": "F moves to another place", "its_move_Å": 4.07, "its_metals": {"kept": "Zn", "lost": "Zn2", "gained": "Zn2"}, "from_its_site_at_the_start_and_the_end_Å": [0.2, 4.1], "an_O_ends_within_1_Å_of_where_it_was": false, "saddles_on_the_way": 3, "film's_change": {"furthest_move": "F by 4.07 Å", "move_over_0.5_Å": "1 F, 1 O and 1 Zn", "bonds_broken": "1 Zn–O"}, "saddle": {"its_unstable_mode_moves_most": "F", "its_anions": [{"atom": "F", "its_metals_(and_how_many_O_each_has)": "Zn at 2.05 Å (4 O), Zn at 2.09 Å (3 O), Zn at 2.15 Å (4 O)", "Bader_charge_e": -0.8}], "atoms_within_3.5_Å_of_the_moving_F_xyz": "F 0.00 0.00 0.00; Zn 1.98 0.51 -0.20; Zn 0.01 -2.02 0.51; Zn -0.19 -0.34 -2.11; O 1.27 0.88 -1.96; O -1.44 1.36 1.53; O -0.08 -1.18 2.21; Zn 0.46 0.95 2.29; O 0.53 -2.18 -1.30; Zn -1.85 -0.49 2.01; O -2.11 0.01 -2.09; O 2.17 1.60 1.34; Zn -1.28 2.84 0.27; O 2.99 -1.14 1.19; Zn -3.16 -1.07 -0.93", "imaginary_wavenumber_cm⁻¹": 64}, "end": {"it_is": "a fluoride ion", "its_anions": [{"atom": "F", "its_metals_(and_how_many_O_each_has)": "Zn at 2.01 Å (3 O), Zn at 2.02 Å (3 O), Zn at 2.11 Å (3 O)", "Bader_charge_e": -0.8}]}, "end_over_the_start_eV": {"r²SCAN": 1.56, "HSE06": 1.67, "DD-PBE0": 1.67, "HISS": 1.79, "HSE06, relaxed": 1.67}, "barrier_eV": {"r²SCAN": 1.88, "HSE06": 1.94, "DD-PBE0": 1.94, "HISS": 1.95, "HSE06, relaxed": 1.95}, "barrier's_range_across_methods": {"eV": 0.07, "percent_of_their_mean": 4}, "zero-point_change_eV": 0.03, "other_saddles_that_slow_it": [{"over_r²SCAN's_highest_eV": {"r²SCAN": -0.02, "HSE06": -0.04, "DD-PBE0": -0.04, "HISS": -0.11}, "imaginary_wavenumber_cm⁻¹": 59, "zero-point_change_eV": 0.05, "prefactor_THz": {"100 °C": 2.2, "250 °C": 3.0, "400 °C": 3.4}}, {"over_r²SCAN's_highest_eV": {"r²SCAN": -0.03, "HSE06": -0.03, "DD-PBE0": -0.03, "HISS": -0.11}, "imaginary_wavenumber_cm⁻¹": 67, "zero-point_change_eV": 0.06, "prefactor_THz": {"100 °C": 2.0, "250 °C": 2.8, "400 °C": 3.2}}], "rates": {"100 °C": {"prefactor_THz": 4.3, "log10_of_the_rate_per_second": {"r²SCAN": -13.3, "HSE06": -13.9, "DD-PBE0": -13.9, "HISS": -13.8, "HSE06, relaxed": -14.1}, "range_in_decades": 0.8}, "250 °C": {"prefactor_THz": 5.4, "log10_of_the_rate_per_second": {"r²SCAN": -5.9, "HSE06": -6.4, "DD-PBE0": -6.4, "HISS": -6.2, "HSE06, relaxed": -6.5}, "range_in_decades": 0.6}, "400 °C": {"prefactor_THz": 5.9, "log10_of_the_rate_per_second": {"r²SCAN": -1.9, "HSE06": -2.2, "DD-PBE0": -2.2, "HISS": -2.0, "HSE06, relaxed": -2.3}, "range_in_decades": 0.5}}, "notes": ["Its rates count the other saddles given too, while the barrier and the prefactor beside them are those of r²SCAN's highest alone. A height over it is from single points at both saddles, as the search left them, with spin tested only at a narrow gap. Relaxed HSE06 takes HSE06's."]}], "barriers_of_the_other_hops_that_were_found,_in_r²SCAN_at_the_lower_cutoff_eV": [2.35, 2.65, 3.25, 3.34, 3.44]}], "note_on_the_runs": "A run of rough relaxations has up to four, with the time of all and the steps of the longest.", "run_times": ["rough r²SCAN relaxations of a search, in our DFT code, 5 runs (150 atoms): 255 to 493 s each on 4 vCPUs (AMD EPYC).", "rough r²SCAN bands, with their saddles and descents, in our DFT code, 13 runs (150 atoms): 256 to 2,392 s each on 4 vCPUs (AMD EPYC, AMD EPYC 9755, Intel Xeon).", "r²SCAN saddle search and single point, in our DFT code (150 atoms): 206 s on 8 vCPUs (AMD EPYC).", "single points in HSE06, DD-PBE0, HISS, with the search for lower states, in our DFT code, 2 runs (150 atoms): 42 s each on one H100.", "HSE06 saddle search and single point, in our DFT code (150 atoms): 28 s on one H100.", "r²SCAN relaxation and single point, in our DFT code (150 atoms): 183 s on 8 vCPUs (AMD EPYC).", "HSE06 relaxation and single point, in our DFT code (150 atoms): 21 s on one H100.", "the whole cell's rough r²SCAN force constants, by finite differences, in our DFT code, 4 runs (150 atoms): 153 to 196 s each on one H100.", "single points in r²SCAN, HSE06, DD-PBE0, HISS, with the search for lower states, in our DFT code, 3 runs (150 atoms): 61 to 62 s each on one H100."]}